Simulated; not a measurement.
{"property": "ideal shear strength", "host": "PtAl2", "host_structure": "fluorite-type", "load": "shear on (1 1 1) along [1 1 -2]", "series": ["Ideal strengths of fluorite-type PtAl2", "The ideal strength of fluorite-type crystals in shear on (1 1 1) along [1 1 -2]"], "definition": "The crystal's (1 1 1) planes, whose normal is z, are sheared evenly towards [1 1 -2], which is x, with its atoms and the other five stresses relaxed. The ideal strength is the first peak of the true stress against the engineering strain, along a path that keeps the cell's periodicity and the symmetry that the load leaves. It is an upper bound for a crystal with no defects, and real ones usually fail far below it.", "method": "r²SCAN, PBEsol and RPBE each relaxed the crystal and followed its own path, in VASP 6.6.1 (a patched build), in a cell of 3 atoms with 2,744 k-points and Methfessel–Paxton smearing of 0.2 eV. All values are from plane waves to 600 eV and the PAW datasets Pt_sv_GW and Al. Stresses were corrected for the basis's Pulay stress. An optimiser of ours relaxed whatever the load's symmetry leaves free, until what was left should change the stress by about 1% or 0.02 GPa, though a point, even the peak, can be some 6% high where the crystal is about to give way. The highest point was then nudged, within that symmetry, and relaxed again more tightly. A fall of under 2% or 0.12 GPa isn't counted as a peak. The peak is the highest calculated point, so its strain can be off by half a step, and its stress can be about 2% low. The runs had no spin, and at the highest stress a start from parallel moments found no lower state. r²SCAN's path was tested near its highest stress, and further back if it was unstable there. The test took the phonons by finite displacements (Phonopy), at the 8 wavevectors of a supercell of 24 atoms with 168 k-points, and long waves in every direction from the elastic constants under that stress. It misses instabilities at other wavevectors, and any that has healed by that strain. Wavevectors are in the conventional cell's reciprocal vectors. There is no spin–orbit coupling, zero-point motion or temperature.", "known_errors": "On the cases calculated so far, the main method missed its check against published measurements, most of them taken from abstracts or at second hand: a crystal's lowest limit in shear differed from the stress at an indenter's first pop-in by 38% (1.9 GPa) at the median of 22 crystals, and was the higher in 12, and the order was right in 83% of the pairs whose measurements differ by over 30%. In a sample of cases, a finer k-mesh with less smearing moved most peaks by under 1%, but several metals' by up to 7%. Where a curve pauses, the mesh can also decide whether that pause counts as the first peak, and so change the value severalfold. Single points in a second code, our DFT code, on the same structures gave most peak stresses within 2%, and all over 1 GPa within 6%. A metal's first slope is less certain than its peak. ", "peak_stress_GPa": {"r2SCAN": 12.9, "PBEsol": 10.1, "RPBE": 10.3}, "agreement": "The methods span 2.8 GPa, or 25% of their mean size.", "strain_at_the_peak_percent": {"r2SCAN": 33.0, "PBEsol": 29.3, "RPBE": 31.5}, "how_the_path_ends": {"r2SCAN, PBEsol and RPBE": "The stress passes through a smooth peak."}, "earlier_instability": "In r²SCAN the path becomes unstable at about 16.1% strain and 7.41 GPa, which is 57% of its highest stress, by a long elastic wave that runs along about (-0.1, 0, 1) in x, y and z and moves the atoms along (0, -1, 0). Beyond that the crystal would leave this path. It may fail there, or turn into a less symmetric form that carries more, which wasn't followed.", "peak_stress_over_modulus_under_this_load_r2SCAN": 0.325, "unstrained_crystal": {"space_group": "Fm-3m (225)", "conventional_cell_to_which_the_indices_refer": {"r2SCAN": {"a_ang": 5.899}, "PBEsol": {"a_ang": 5.896}, "RPBE": {"a_ang": 5.977}}, "modulus_under_this_load_from_the_elastic_constants_r2SCAN_GPa": 40, "the_same_from_a_parabola_through_the_path's_first_three_points_r2SCAN_GPa": 40, "structure_r2SCAN": {"cell_ang": [[-1.204, 2.086, 3.406], [-1.204, -2.086, 3.406], [2.408, 0.0, 3.406]], "atoms_ang": ["Pt 0.000 0.000 0.000", "Al 0.000 0.000 2.554", "Al 0.000 0.000 7.663"]}}, "path_r2SCAN": {"columns": ["strain_percent", "stress_GPa", "energy_meV_per_atom", "volume_change_percent", "strain_along_z_percent", "the_Al–Al_bond_that_stretches_most_ang"], "rows": ["0.0 | 0.0 | 0.0 | 0.0 | 0.0 | 2.949", "1.4 | 0.58 | 0.4 | 0.0 | 0.0 | 2.965", "3.5 | 1.49 | 2.7 | 0.0 | -0.1 | 2.99", "7.0 | 3.18 | 11.4 | 0.0 | -0.5 | 3.037", "10.5 | 5.08 | 26.9 | 0.1 | -1.0 | 3.091", "14.0 | 6.59 | 48.7 | 0.1 | -2.1 | 3.163", "17.5 | 7.93 | 75.3 | -0.1 | -3.6 | 3.252", "21.0 | 9.03 | 106.5 | -0.3 | -5.4 | 3.352", "24.5 | 10.2 | 142.5 | -0.6 | -7.3 | 3.452", "28.0 | 11.3 | 182.6 | -1.2 | -9.4 | 3.563", "31.5 | 12.8 | 230.1 | -1.7 | -11.0 | 3.681", "33.0 | 12.9 | 251.8 | -2.1 | -12.0 | 3.744", "35.0 | 12.7 | 278.9 | -3.1 | -13.9 | 3.838"]}, "tests_of_stability_r2SCAN": {"columns": ["strain_percent", "lowest_phonon", "stiffness_of_the_softest_long_wave_GPa"], "rows": ["14.0 | 1.07 THz at q = (0.5, 0.5, 0.5) | 4.0", "17.5 | 0.69i THz at q = (0.5, 0.5, 0.5) | -2.5", "21.0 | 1.43i THz at q = (0.5, 0.5, 0.5) | -15.1", "31.5 | 2.03i THz at q = (0.5, -0.5, 0.5) | -13.4"]}, "path_PBEsol_strain_percent_and_stress_GPa": "0.0 0.0; 1.4 0.55; 3.5 1.41; 7.0 3.01; 10.5 4.81; 14.0 6.23; 17.5 7.47; 21.0 8.24; 24.5 9.01; 28.0 9.84; 29.3 10.1; 29.8 10.1; 30.6 9.8; 31.5 -6.24", "path_RPBE_strain_percent_and_stress_GPa": "0.0 0.0; 1.4 0.49; 3.5 1.25; 7.0 2.66; 10.5 4.29; 14.0 5.64; 17.5 6.85; 21.0 7.6; 24.5 8.48; 28.0 9.42; 31.5 10.3; 32.4 10.2; 33.2 9.68", "at_the_highest_stress_r2SCAN": {"space_group": "C2/m (12)", "stresses_xx_yy_zz_yz_xz_xy_GPa_tension_positive": [0.0, 0.0, 0.0, 0.0, 12.9, 0.0], "bonds_in_the_cell_with_their_lengths_unstrained_and_here_ang": ["2 Al–Al: 2.95 to 3.74", "2 Pt–Al: 2.55 to 2.73", "2 Pt–Al: 2.55 to 2.66", "4 Pt–Al: 2.55 to 2.55", "2 Al–Al: 2.95 to 2.79", "2 Al–Al: 2.95 to 2.57"], "structure": {"cell_ang": [[-0.143, 2.201, 2.999], [-0.143, -2.201, 2.999], [3.661, 0.0, 2.999]], "atoms_ang": ["Pt 0.000 0.000 0.000", "Al 1.048 0.000 2.519", "Al 2.328 0.000 6.476"]}}, "run_times": ["r²SCAN relaxation of the crystal, in VASP (3 atoms): 270 s on 16 vCPUs (AMD EPYC).", "r²SCAN relaxations along the path, in VASP, 3 runs (3 atoms): 1,028 to 1,515 s each on 16 vCPUs (AMD EPYC).", "r²SCAN single point at the peak, and a trial of moments, in VASP (3 atoms): 401 s on 16 vCPUs (AMD EPYC).", "r²SCAN phonons and stiffness of the unstrained crystal, in VASP (24 atoms): 1,418 s on 32 vCPUs (AMD EPYC).", "r²SCAN phonons and stiffness of the strained crystal, in VASP, 4 runs (24 atoms): 4,223 to 4,782 s each on 32 vCPUs (AMD EPYC).", "PBEsol relaxation of the crystal, in VASP (3 atoms): 20 s on 16 vCPUs (Intel Xeon).", "PBEsol relaxations along the path, in VASP, 2 runs (3 atoms): 307 to 1,279 s each on 16 vCPUs (AMD EPYC, Intel Xeon).", "RPBE relaxation of the crystal, in VASP (3 atoms): 33 s on 16 vCPUs (AMD EPYC).", "RPBE relaxations along the path, in VASP, 2 runs (3 atoms): 108 to 1,216 s each on 16 vCPUs (AMD EPYC)."]}